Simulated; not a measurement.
{"material": "R-3m RbDyO₂(0001) on Pnnm FeAs₂(001)", "family": "junctions of semiconductors and insulators", "design": {"substrate": "FeAs2", "film": "RbDyO2", "fit": 1}, "method": "One abrupt interface between two stoichiometric slabs in vacuum, at 0 K, with the film strained to the substrate. Indices are on the axes of each space group's standard setting. Each crystal was relaxed beforehand in r²SCAN+rVV10 in VASP. The learned potential PET-MAD ranked its faces and endings, and with D3 chose the arrangement, and but for magnetic metals and some other magnets set the film's thinning and inner displacements and each slab's far face, which DFT holds as they are. r²SCAN+rVV10 in our DFT code (PAW, 480 eV, dipole correction) relaxed up to 6 Å on each side of the interface, and the same atoms of each slab alone, for up to three pairs of endings. The values are those of the pair with the highest work of separation less the cost of its two cuts, which is the potential's less what the bare slabs gain in DFT. Band edges are those of the unstrained bulk crystals in HSE06, plus any spin–orbit shift from r²SCAN in VASP, lined up by the atoms' potentials in each slab's middle, and followed to the interface along any field there.", "check_against_measurements": {"summary": "The valence offsets were compared with published measurements on 103 pairs, whatever face was measured, and the conduction offsets on 40, many of them derived from measured gaps. They were 0.91 and 0.93 eV off (root mean square). Half of the valence offsets were within 0.38 eV, but 19 missed by over 1 eV, and the worst by 3.9 eV. Sorted afterwards, those with a face that is said to be made neutral by a partly filled plane, or with a warning of a field, did no better than predicting no change, and those with a gap of over 6 eV were about 1.2 eV off. The work and the dipole are unchecked. About a fifth of the library was added after this comparison: most of its magnets, ordered alloys and semimetals, every crystal of over 24 atoms, and those with Pr, Nd or a noble gas.", "properties": {"valence offset": {"bar": "missed, with a mean error in a change of 0.92 eV, against a bar of 0.35 and 1.76 for predicting no change", "least_change_taken_as_resolved": "0.95 eV"}, "conduction offset": {"bar": "missed, with a mean error in a change of 0.70 eV, against a bar of 0.35 and 1.42 for predicting no change", "least_change_taken_as_resolved": "0.95 eV"}}}, "known_limit": "Where our DFT code holds a lanthanide's 4f shell in the core, it uses pslibrary's PAW files with an added f projector. That projector was set by agreement with VASP, so a repeat in VASP isn't wholly independent.", "warnings": ["FeAs₂ is taken to have no magnetic order, and so has no spin here, whether or not r²SCAN would give it a moment.", "The 4f electrons of Dy are held in the core, as for a trivalent atom, by pslibrary's PAW files with an added f projector that was set by agreement with VASP.", "Nothing tests how far the two crystals would react in time, or whether this interface could be grown. Other faces, endings or oxygen contents can give very different values."], "caution": "Some of these results are doubtful; see the notes after them.", "substrate": {"formula": "FeAs2", "space_group": "Pnnm", "lattice_lengths_A": [5.241, 5.952, 2.864], "face": "(001)", "cells_in_the_ending": 1, "outer_planes_before_relaxing": "FeAs₂, FeAs₂ at 1.4 Å, FeAs₂ at 2.9 Å", "on_the_relaxed_bare_face": "each element's outermost atom lies at a depth of 0.0 Å for As and 0.1 Å for Fe", "hse06_gap_eV": 1.32, "r2scan_rvv10_gap_without_spin_orbit_coupling_eV": 0.52, "spin_orbit_coupling_included": true, "bare_ionisation_energy_eV": 5.23, "bare_electron_affinity_eV": 3.9}, "film": {"formula": "RbDyO2", "space_group": "R-3m", "lattice_lengths_A": [3.466, 3.466, 19.428], "face": "(0001)", "cells_in_the_ending": 2, "outer_planes_before_relaxing": "Rb, O₂ at 2.1 Å", "on_the_relaxed_bare_face": "each element's outermost atom lies at a depth of 0.0 Å for Rb, 1.8 Å for O and 2.9 Å for Dy", "note": "The lattice lengths are the unstrained crystal's, and the bare levels the strained film's.", "hse06_gap_eV": 5.04, "r2scan_rvv10_gap_without_spin_orbit_coupling_eV": 4.04, "spin_orbit_coupling_included": true, "bare_ionisation_energy_eV": 2.26, "bare_electron_affinity_eV": -2.77}, "fit": "6 cells of RbDyO₂(0001) on 2 of FeAs₂(001), with [1-100] along [010], in 62.4 Å² and 168 atoms; the film is strained by +0.8% and −0.9% in the plane and +0.0% along its normal", "values": {"valence_offset_eV": -0.19, "conduction_offset_eV": 3.52, "work_of_separation_J_per_m2": 0.4, "shortest_distance_across_A": 3.54, "interface_dipole_eV": -3.16, "alignment": "straddling (type I), with the lower conduction edge in FeAs₂ and the higher valence edge in FeAs₂"}, "standard_errors": {}, "definitions": {"valence_offset_eV": "The film's valence edge less the substrate's.", "conduction_offset_eV": "The film's conduction edge less the substrate's.", "work_of_separation_J_per_m2": "The energy to part the interface into two relaxed slabs, with the film still strained.", "shortest_distance_across_A": "The shortest distance between an atom of the substrate and one of the film.", "interface_dipole_eV": "How far joining raises the film's levels against the substrate's, from where a common vacuum level puts them."}, "search": ["the learned potential PET-MAD, with D3's dispersion, relaxed 32 placings, and has a work of separation of 0.56 J/m² for this one", "FeAs₂ ends, before relaxing and in one cell of its face, in FeAs₂, FeAs₂ at 1.4 Å, FeAs₂ at 2.9 Å", "RbDyO₂(0001) is made neutral by a partly filled outer plane, and ends, before relaxing and in 2 cells of its face, in Rb, O₂ at 2.1 Å", "the potential has no spin, and was given Y in place of Dy"], "other_endings": [], "bonding": "shortest distance across 3.54 Å (Rb–As, the film's atom first); contacts within 1.17 times their covalent radii and 0.7 Å of both atoms' shortest: Rb–As 6.4 per nm² at 3.54–3.71 Å", "structure": {"cell_A": [[0.0, 5.952, 0.0], [-10.482, 0.0, 0.0], [0.0, 0.0, 57.6]], "symbols": "Fe As As Fe As As Fe As As Fe As As Fe As As Fe As As Fe As As Fe As As Fe As As Fe As As Fe As As Fe As As Fe As As Fe As As Fe As As Fe As As Fe As As Fe As As Fe As As Fe As As Fe As As Fe As As Fe As As Fe As As Fe As As Fe As As Fe As As Fe As As Fe As As Fe As As Fe As As Fe As As Rb O O Dy Dy O O Rb Rb O O Dy Dy O O Rb Rb O O Dy Dy O O Rb Rb O O Dy Dy O O Rb Rb O O Dy Dy O O Rb Rb O O Dy Dy O O Rb Rb O O Dy Dy O O Rb Rb O O Dy Dy O O Rb Rb O O Dy Dy O O Rb", "substrate_atoms": 96, "positions_from_the_learned_potential_A": [[-2.62, 2.98, 7.05], [-3.52, 5.07, 6.92], [-1.72, 0.88, 6.92], [-5.24, 0.0, 8.28], [-0.93, 3.8, 8.27], [-4.31, 2.15, 8.27], [-2.62, 2.98, 9.77], [-3.55, 5.13, 9.74], [-1.69, 0.82, 9.74], [-5.24, 0.0, 11.17], [-0.94, 3.79, 11.16], [-4.3, 2.16, 11.16], [-2.62, 2.98, 12.6], [-3.56, 5.13, 12.6], [-1.69, 0.82, 12.6], [-5.24, 0.0, 14.03], [-0.94, 3.79, 14.03], [-4.31, 2.16, 14.03], [-2.62, 2.98, 15.46], [-3.56, 5.13, 15.46], [-1.69, 0.82, 15.46], [-5.24, 0.0, 16.89], [-0.94, 3.79, 16.89], [-4.31, 2.16, 16.89], [-2.62, 2.98, 18.32], [-3.56, 5.13, 18.32], [-1.69, 0.82, 18.32], [-5.24, 0.0, 19.75], [-0.94, 3.79, 19.75], [-4.31, 2.16, 19.75], [-2.62, 2.98, 21.19], [-3.56, 5.13, 21.19], [-1.69, 0.82, 21.19], [-5.24, 0.0, 22.62], [-0.94, 3.79, 22.62], [-4.31, 2.16, 22.62], [-2.62, 2.98, 24.04], [-3.56, 5.14, 24.05], [-1.68, 0.82, 24.05], [-5.24, 5.95, 25.44], [-0.94, 3.79, 25.48], [-4.31, 2.15, 25.49], [-2.62, 2.97, 26.93], [-3.55, 5.12, 26.94], [-1.69, 0.83, 26.94], [-5.24, 5.95, 28.15], [-0.89, 3.86, 28.32], [-4.34, 2.08, 28.33], [-7.86, 2.98, 7.05], [-8.76, 5.07, 6.92], [-6.96, 0.88, 6.92], [-10.48, 0.0, 8.28], [-6.17, 3.8, 8.27], [-9.55, 2.15, 8.27], [-7.86, 2.98, 9.77], [-8.79, 5.13, 9.74], [-6.93, 0.82, 9.74], [-10.48, 0.0, 11.17], [-6.18, 3.79, 11.16], [-9.54, 2.16, 11.16], [-7.86, 2.98, 12.6], [-8.8, 5.13, 12.6], [-6.93, 0.82, 12.6], [0.0, 0.0, 14.03], [-6.18, 3.79, 14.03], [-9.55, 2.16, 14.03], [-7.86, 2.98, 15.46], [-8.8, 5.13, 15.46], [-6.93, 0.82, 15.46], [0.0, 0.0, 16.89], [-6.18, 3.79, 16.89], [-9.55, 2.16, 16.89], [-7.86, 2.98, 18.32], [-8.8, 5.13, 18.32], [-6.93, 0.82, 18.32], [0.0, 0.0, 19.75], [-6.18, 3.79, 19.75], [-9.55, 2.16, 19.75], [-7.86, 2.98, 21.19], [-8.8, 5.13, 21.19], [-6.93, 0.82, 21.19], [0.0, 0.0, 22.62], [-6.18, 3.79, 22.62], [-9.55, 2.16, 22.62], [-7.86, 2.98, 24.04], [-8.8, 5.14, 24.05], [-6.92, 0.82, 24.05], [-0.0, 5.95, 25.43], [-6.17, 3.79, 25.47], [-9.55, 2.15, 25.47], [-7.87, 2.97, 26.92], [-8.79, 5.12, 26.93], [-6.93, 0.83, 26.94], [-0.0, 5.94, 28.14], [-6.14, 3.87, 28.29], [-9.59, 2.07, 28.29], [-2.17, 3.21, 50.68], [-2.18, 5.01, 48.73], [-0.43, 2.16, 48.84], [-2.18, 1.08, 47.74], [-3.92, 4.09, 47.6], [-2.18, 3.05, 46.48], [-3.92, 0.15, 46.53], [-0.42, 2.11, 44.43], [-2.17, 5.08, 44.43], [-0.42, 4.09, 42.34], [-2.17, 1.11, 42.34], [-3.92, 0.12, 41.19], [-2.17, 3.1, 41.19], [-3.92, 2.11, 40.05], [-2.17, 5.08, 40.05], [-2.17, 1.11, 37.95], [-0.42, 4.09, 37.95], [-2.17, 3.14, 35.97], [-0.42, 0.11, 35.91], [-2.17, 5.11, 34.66], [-3.91, 2.11, 34.81], [-2.18, 1.19, 33.7], [-3.92, 4.04, 33.61], [-2.2, 2.97, 31.65], [-5.67, 3.21, 50.68], [-5.67, 5.01, 48.73], [-3.92, 2.16, 48.84], [-5.67, 1.08, 47.74], [-7.42, 4.09, 47.6], [-5.67, 3.05, 46.48], [-7.42, 0.15, 46.53], [-3.92, 2.11, 44.43], [-5.66, 5.08, 44.43], [-3.92, 4.09, 42.34], [-5.66, 1.11, 42.34], [-7.41, 0.12, 41.19], [-5.66, 3.1, 41.19], [-7.41, 2.11, 40.05], [-5.66, 5.08, 40.05], [-5.66, 1.11, 37.95], [-3.92, 4.09, 37.95], [-5.67, 3.14, 35.98], [-3.91, 0.1, 35.93], [-5.66, 5.11, 34.67], [-7.42, 2.11, 34.8], [-5.66, 1.18, 33.73], [-7.41, 4.05, 33.61], [-5.68, 2.9, 31.7], [-9.16, 3.21, 50.68], [-9.16, 5.01, 48.73], [-7.42, 2.16, 48.84], [-9.16, 1.08, 47.74], [-0.43, 4.09, 47.6], [-9.16, 3.05, 46.48], [-0.43, 0.15, 46.53], [-7.41, 2.11, 44.43], [-9.16, 5.08, 44.43], [-7.41, 4.09, 42.34], [-9.16, 1.11, 42.34], [-0.42, 0.12, 41.19], [-9.16, 3.1, 41.19], [-0.42, 2.11, 40.05], [-9.16, 5.08, 40.05], [-9.16, 1.11, 37.95], [-7.41, 4.09, 37.95], [-9.16, 3.14, 35.97], [-7.42, 0.1, 35.93], [-9.16, 5.12, 34.68], [-0.42, 2.12, 34.78], [-9.15, 1.2, 33.69], [-0.42, 4.06, 33.6], [-9.14, 3.14, 31.65]], "relaxed_positions_A": [[-2.62, 2.98, 7.05], [-3.52, 5.07, 6.92], [-1.72, 0.88, 6.92], [-5.24, 0.0, 8.28], [-0.93, 3.8, 8.27], [-4.31, 2.15, 8.27], [-2.62, 2.98, 9.77], [-3.55, 5.13, 9.74], [-1.69, 0.82, 9.74], [-5.24, 0.0, 11.17], [-0.94, 3.79, 11.16], [-4.3, 2.16, 11.16], [-2.62, 2.98, 12.6], [-3.56, 5.13, 12.6], [-1.69, 0.82, 12.6], [-5.24, 0.0, 14.03], [-0.94, 3.79, 14.03], [-4.31, 2.16, 14.03], [-2.62, 2.98, 15.46], [-3.56, 5.13, 15.46], [-1.69, 0.82, 15.46], [-5.24, 0.0, 16.89], [-0.94, 3.79, 16.89], [-4.31, 2.16, 16.89], [-2.62, 2.98, 18.32], [-3.56, 5.13, 18.32], [-1.69, 0.82, 18.32], [-5.24, 0.0, 19.75], [-0.94, 3.79, 19.75], [-4.31, 2.16, 19.75], [-2.62, 2.98, 21.19], [-3.56, 5.13, 21.19], [-1.69, 0.82, 21.19], [-5.24, 0.0, 22.62], [-0.94, 3.79, 22.62], [-4.31, 2.16, 22.62], [-2.62, 2.98, 24.05], [-3.56, 5.14, 24.05], [-1.69, 0.82, 24.05], [-5.24, 5.95, 25.46], [-0.94, 3.8, 25.48], [-4.3, 2.16, 25.48], [-2.62, 2.98, 26.93], [-3.56, 5.13, 26.95], [-1.68, 0.82, 26.95], [-5.24, 5.95, 28.22], [-0.9, 3.87, 28.32], [-4.34, 2.08, 28.33], [-7.86, 2.98, 7.05], [-8.76, 5.07, 6.92], [-6.96, 0.88, 6.92], [-10.48, 0.0, 8.28], [-6.17, 3.8, 8.27], [-9.55, 2.15, 8.27], [-7.86, 2.98, 9.77], [-8.79, 5.13, 9.74], [-6.93, 0.82, 9.74], [-10.48, 0.0, 11.17], [-6.18, 3.79, 11.16], [-9.54, 2.16, 11.16], [-7.86, 2.98, 12.6], [-8.8, 5.13, 12.6], [-6.93, 0.82, 12.6], [0.0, 0.0, 14.03], [-6.18, 3.79, 14.03], [-9.55, 2.16, 14.03], [-7.86, 2.98, 15.46], [-8.8, 5.13, 15.46], [-6.93, 0.82, 15.46], [0.0, 0.0, 16.89], [-6.18, 3.79, 16.89], [-9.55, 2.16, 16.89], [-7.86, 2.98, 18.32], [-8.8, 5.13, 18.32], [-6.93, 0.82, 18.32], [0.0, 0.0, 19.75], [-6.18, 3.79, 19.75], [-9.55, 2.16, 19.75], [-7.86, 2.98, 21.19], [-8.8, 5.13, 21.19], [-6.93, 0.82, 21.19], [0.0, 0.0, 22.62], [-6.18, 3.79, 22.62], [-9.55, 2.16, 22.62], [-7.86, 2.98, 24.05], [-8.8, 5.14, 24.05], [-6.93, 0.82, 24.05], [-0.0, 5.95, 25.46], [-6.18, 3.8, 25.48], [-9.55, 2.16, 25.48], [-7.86, 2.98, 26.93], [-8.81, 5.13, 26.95], [-6.92, 0.83, 26.95], [0.0, 5.95, 28.22], [-6.14, 3.87, 28.3], [-9.59, 2.08, 28.3], [-2.18, 3.21, 50.67], [-2.18, 5.01, 48.72], [-0.43, 2.16, 48.83], [-2.18, 1.09, 47.73], [-3.93, 4.09, 47.59], [-2.18, 3.06, 46.47], [-3.93, 0.15, 46.52], [-0.43, 2.11, 44.42], [-2.18, 5.09, 44.42], [-0.43, 4.09, 42.32], [-2.18, 1.12, 42.32], [-3.92, 0.13, 41.18], [-2.18, 3.1, 41.18], [-3.92, 2.11, 40.03], [-2.18, 5.09, 40.03], [-2.18, 1.12, 37.94], [-0.43, 4.09, 37.94], [-2.17, 3.14, 35.89], [-0.43, 0.1, 35.83], [-2.18, 5.11, 34.61], [-3.92, 2.11, 34.77], [-2.18, 1.2, 33.66], [-3.92, 4.03, 33.56], [-2.19, 2.95, 31.62], [-5.67, 3.21, 50.67], [-5.68, 5.01, 48.72], [-3.93, 2.16, 48.83], [-5.68, 1.09, 47.73], [-7.42, 4.09, 47.59], [-5.68, 3.06, 46.47], [-7.42, 0.15, 46.52], [-3.92, 2.11, 44.42], [-5.67, 5.09, 44.42], [-3.92, 4.09, 42.32], [-5.67, 1.12, 42.32], [-7.42, 0.13, 41.18], [-5.67, 3.1, 41.18], [-7.42, 2.11, 40.03], [-5.67, 5.09, 40.03], [-5.67, 1.12, 37.94], [-3.92, 4.09, 37.94], [-5.67, 3.14, 35.9], [-3.92, 0.09, 35.84], [-5.67, 5.11, 34.63], [-7.42, 2.12, 34.77], [-5.67, 1.19, 33.68], [-7.41, 4.04, 33.57], [-5.68, 2.94, 31.69], [-9.17, 3.21, 50.67], [-9.17, 5.01, 48.72], [-7.42, 2.16, 48.83], [-9.17, 1.09, 47.73], [-0.43, 4.09, 47.59], [-9.17, 3.06, 46.47], [-0.43, 0.15, 46.52], [-7.42, 2.11, 44.42], [-9.16, 5.09, 44.42], [-7.42, 4.09, 42.32], [-9.16, 1.12, 42.32], [-0.43, 0.13, 41.18], [-9.16, 3.1, 41.18], [-0.43, 2.11, 40.03], [-9.16, 5.09, 40.03], [-9.16, 1.12, 37.94], [-7.42, 4.09, 37.94], [-9.17, 3.15, 35.89], [-7.42, 0.1, 35.84], [-9.16, 5.12, 34.63], [-0.43, 2.12, 34.75], [-9.16, 1.2, 33.65], [-0.43, 4.04, 33.55], [-9.15, 3.12, 31.65]], "largest_force_eV_per_A": 0.043}, "notes_on_the_results": {"warnings": ["Alone, the slab of FeAs₂ has states deep in its gap, as a face that isn't fully reconstructed does. Its bare levels, the dipole and the work may therefore be far from a real surface's, and so may the line-up where the crystals hardly bond.", "Alone, the slab of RbDyO₂ has states deep in its gap, as a face that isn't fully reconstructed does. Its bare levels, the dipole and the work may therefore be far from a real surface's, and so may the line-up where the crystals hardly bond.", "The joined cell has next to no gap in r²SCAN, so the offsets depend on how the states there are filled."]}, "run_times": ["structure search with the learned potential PET-MAD and D3 (168 atoms): 242 s on 16 vCPUs (AMD EPYC).", "r²SCAN+rVV10 potentials and edges of a bulk crystal in our DFT code, 2 runs (4 to 6 atoms): 6 to 11 s each on 16 vCPUs (AMD EPYC).", "HSE06 band edges of a bulk crystal in our DFT code (6 atoms): 8 s on 16 vCPUs (AMD EPYC).", "HSE06 band edges of a bulk crystal in our DFT code (4 atoms): 16 s on 16 vCPUs (AMD EPYC).", "r²SCAN+rVV10 relaxation of a slab in our DFT code, 2 runs (96 to 168 atoms): 270 to 2,558 s each on 16 vCPUs (AMD EPYC, Intel Xeon).", "r²SCAN+rVV10 single point of a slab in our DFT code, 3 runs (72 to 168 atoms): 31 to 538 s each on 16 vCPUs (AMD EPYC).", "r²SCAN+rVV10 relaxation of a slab in our DFT code (72 atoms): 170 s on 16 vCPUs (AMD EPYC)."]}